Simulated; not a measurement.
{"material": "C2/m BaBiO₃(111) on R-3m B₆As(10-11)", "family": "junctions of semiconductors and insulators", "design": {"substrate": "B6As", "film": "BaBiO3", "fit": 1}, "method": "One abrupt interface between two stoichiometric slabs in vacuum, at 0 K, with the film strained to the substrate. Indices are on the axes of each space group's standard setting. Each crystal was relaxed beforehand in r²SCAN+rVV10 in VASP. The learned potential PET-MAD ranked its faces and endings, and with D3 chose the arrangement, and but for magnetic metals and some other magnets set the film's thinning and inner displacements and each slab's far face, which DFT holds as they are. r²SCAN+rVV10 in our DFT code (PAW, 480 eV, dipole correction) relaxed up to 6 Å on each side of the interface, and the same atoms of each slab alone, for up to three pairs of endings. The values are those of the pair with the highest work of separation less the cost of its two cuts, which is the potential's less what the bare slabs gain in DFT. Band edges are those of the unstrained bulk crystals in HSE06, plus any spin–orbit shift from r²SCAN in VASP, lined up by the atoms' potentials in each slab's middle, and followed to the interface along any field there.", "check_against_measurements": {"summary": "The valence offsets were compared with published measurements on 103 pairs, whatever face was measured, and the conduction offsets on 40, many of them derived from measured gaps. They were 0.91 and 0.93 eV off (root mean square). Half of the valence offsets were within 0.38 eV, but 19 missed by over 1 eV, and the worst by 3.9 eV. Sorted afterwards, those with a face that is said to be made neutral by a partly filled plane, or with a warning of a field, did no better than predicting no change, and those with a gap of over 6 eV were about 1.2 eV off. The work and the dipole are unchecked. About a fifth of the library was added after this comparison: most of its magnets, ordered alloys and semimetals, every crystal of over 24 atoms, and those with Pr, Nd or a noble gas.", "properties": {"valence offset": {"bar": "missed, with a mean error in a change of 0.92 eV, against a bar of 0.35 and 1.76 for predicting no change", "least_change_taken_as_resolved": "0.95 eV"}, "conduction offset": {"bar": "missed, with a mean error in a change of 0.70 eV, against a bar of 0.35 and 1.42 for predicting no change", "least_change_taken_as_resolved": "0.95 eV"}}}, "known_limit": "Our DFT code often warns that a k-mesh, which is shifted off Γ, lacks the crystal's symmetry. For 107 bulk crystals with that warning, the HSE06 gaps were within 0.1 eV of VASP's. Its effect on the slabs is untested.", "warnings": ["Spin–orbit coupling may close or invert BaBiO₃'s gap, which these edges don't allow for, so they may be out by a few tenths of an eV.", "Nothing tests how far the two crystals would react in time, or whether this interface could be grown. Other faces, endings or oxygen contents can give very different values."], "caution": "Some of these results are doubtful; see the notes after them.", "substrate": {"formula": "B6As", "space_group": "R-3m", "lattice_lengths_A": [6.13, 6.13, 11.879], "face": "(10-11)", "cells_in_the_ending": 1, "outer_planes_before_relaxing": "As, B₂ at 0.5 Å, B₂ at 1.1 Å, B₄ at 1.9 Å", "on_the_relaxed_bare_face": "each element's outermost atom lies at a depth of 0.0 Å for As and 0.8 Å for B", "hse06_gap_eV": 3.39, "r2scan_rvv10_gap_without_spin_orbit_coupling_eV": 2.84, "spin_orbit_coupling_included": true, "bare_ionisation_energy_eV": 7.12, "bare_electron_affinity_eV": 3.73}, "film": {"formula": "BaBiO3", "space_group": "C2/m", "lattice_lengths_A": [10.615, 6.133, 6.196], "face": "(111)", "cells_in_the_ending": 1, "outer_planes_before_relaxing": "O₂, Ba₂Bi₂O at 1.3 Å, O at 1.6 Å, O₂ at 2.7 Å", "on_the_relaxed_bare_face": "each element's outermost atom lies at a depth of 0.0 Å for O, 0.9 Å for Bi and 1.0 Å for Ba", "note": "The lattice lengths are the unstrained crystal's, and the bare levels the strained film's.", "hse06_gap_eV": 0.59, "r2scan_rvv10_gap_without_spin_orbit_coupling_eV": 0.24, "spin_orbit_coupling_included": true, "bare_ionisation_energy_eV": 5.14, "bare_electron_affinity_eV": 4.55}, "fit": "1 cell of BaBiO₃(111) on 2 of B₆As(10-11), with [1-10] along [1-210], in 53.2 Å² and 192 atoms; the film is strained by +0.1% and −0.6% in the plane and +0.2% along its normal", "values": {"valence_offset_eV": 0.32, "conduction_offset_eV": -2.48, "work_of_separation_J_per_m2": 3.32, "shortest_distance_across_A": 1.4, "interface_dipole_eV": -1.66, "alignment": "straddling (type I), with the lower conduction edge in BaBiO₃ and the higher valence edge in BaBiO₃"}, "standard_errors": {"valence_offset_eV": 0.06, "conduction_offset_eV": 0.06, "interface_dipole_eV": 0.06}, "definitions": {"valence_offset_eV": "The film's valence edge less the substrate's.", "conduction_offset_eV": "The film's conduction edge less the substrate's.", "work_of_separation_J_per_m2": "The energy to part the interface into two relaxed slabs, with the film still strained.", "shortest_distance_across_A": "The shortest distance between an atom of the substrate and one of the film.", "interface_dipole_eV": "How far joining raises the film's levels against the substrate's, from where a common vacuum level puts them.", "standard_errors": "Rough allowances for tied endings, a field in a slab, charge in r²SCAN's bands or a semimetal's gap on the k-mesh. They aren't statistical, and leave out the method's own error."}, "search": ["the learned potential PET-MAD, with D3's dispersion, relaxed 32 placings of 2 pairs of endings, and has a work of separation of 3.58 J/m² for this one", "B₆As ends, before relaxing and in one cell of its face, in As, B₂ at 0.5 Å, B₂ at 1.1 Å, B₄ at 1.9 Å", "BaBiO₃ ends, before relaxing and in one cell of its face, in O₂, Ba₂Bi₂O at 1.3 Å, O at 1.6 Å, O₂ at 2.7 Å"], "other_endings": ["in the same DFT with BaBiO₃ ending in O, O at 0.5 Å, Ba₂Bi₂O at 1.8 Å, O at 2.1 Å (the cut goes through a plane of O₂, and leaves it partly filled, with O), which ranks 0.98 J/m² behind: valence offset +0.52 eV, conduction offset −2.28 eV, dipole −1.45 eV and work of separation 2.40 J/m², with a bare ionisation energy of 5.15 eV for BaBiO₃ and O–B nearest across (its joined cell's furthest atom, of O, moved 2.73 Å; less sure, for a field in a slab, next to no gap in the joined cell, states deep in a bare slab's gap, a rearranged joined cell and a rearranged bare slab)"], "bonding": "shortest distance across 1.40 Å (O–B, the film's atom first); contacts within 1.17 times their covalent radii and 0.7 Å of both atoms' shortest: O–B 5.6 per nm² at 1.40–1.46 Å, O–As 1.9 per nm² at 1.87 Å, Bi–As 1.9 per nm² at 3.04 Å, Ba–B 1.9 per nm² at 3.37 Å, Ba–As 3.8 per nm² at 3.43–3.54 Å", "structure": {"cell_A": [[-3.538, 5.006, 0.0], [-7.084, -5.006, 0.0], [0.0, 0.0, 57.6]], "symbols": "As B B B B B B B B B B B B As As B B B B B B B B B B B B As As B B B B B B B B B B B B As As B B B B B B B B B B B B As As B B B B B B B B B B B B As As B B B B B B B B B B B B As As B B B B B B B B B B B B As As B B B B B B B B B B B B As O O O Ba Bi Bi Ba O O O O O O Ba Bi Bi Ba O O O O O O Ba Bi Bi Ba O O O O O O Ba Bi Bi Ba O O O O O O Ba Bi Bi Ba O O O O O O Ba Bi Bi Ba O O O O O O Ba Bi Bi Ba O O O O O O Ba Bi Bi Ba O O O", "substrate_atoms": 112, "positions_from_the_learned_potential_A": [[-6.36, -0.75, 6.95], [-1.94, 2.38, 7.82], [-3.3, 1.42, 7.9], [-3.49, 3.08, 8.23], [-1.79, 0.68, 8.23], [-7.91, -3.06, 9.1], [-9.07, -1.42, 9.1], [-4.42, 1.8, 9.19], [-3.31, 0.24, 9.19], [-1.82, 0.76, 10.0], [-3.43, 3.04, 10.0], [-1.88, 2.43, 10.46], [-3.32, 1.41, 10.69], [-6.19, -0.62, 11.09], [-7.97, -1.88, 12.05], [-3.74, 1.11, 12.41], [-5.2, 0.08, 12.66], [-7.01, -3.26, 13.12], [-8.95, -0.51, 13.12], [-2.64, 0.73, 13.91], [-3.74, 2.28, 13.91], [-0.89, 0.53, 14.06], [-3.33, 3.99, 14.06], [-8.91, -0.49, 14.85], [-6.97, -3.23, 14.85], [-3.64, 1.18, 15.3], [-5.11, 0.15, 15.56], [-7.96, -1.87, 15.92], [-2.66, 1.88, 16.89], [-5.51, -0.14, 17.25], [-6.97, -1.17, 17.51], [-1.7, 0.49, 17.96], [-3.64, 3.24, 17.96], [-9.72, -0.53, 18.75], [-7.28, -3.98, 18.75], [-7.97, -0.72, 18.9], [-6.88, -2.27, 18.9], [-3.6, 3.27, 19.69], [-1.66, 0.52, 19.69], [-5.41, -0.07, 20.15], [-6.88, -1.11, 20.4], [-2.63, 1.89, 20.78], [-4.4, 0.64, 21.72], [-7.34, -1.44, 22.06], [-8.8, -2.46, 22.46], [-8.82, -0.77, 22.84], [-7.22, -3.06, 22.84], [-6.2, -1.77, 23.42], [-7.26, -0.25, 23.42], [-2.66, 3.1, 23.9], [-1.52, 1.47, 23.9], [-6.99, -2.92, 24.56], [-8.61, -0.58, 24.55], [-6.99, -1.2, 24.9], [-8.56, -2.25, 25.33], [-4.71, 0.41, 25.59], [-4.59, 4.26, 6.95], [-7.25, 2.38, 7.82], [-8.61, 1.42, 7.9], [-5.27, -1.92, 8.23], [-7.11, 0.68, 8.23], [-6.13, 1.94, 9.1], [-3.76, -1.42, 9.1], [-6.19, -3.21, 9.19], [-8.63, 0.24, 9.19], [-7.13, 0.76, 10.0], [-5.21, -1.96, 10.0], [-3.65, -2.58, 10.46], [-5.09, -3.6, 10.69], [-0.88, -0.62, 11.09], [-6.19, 3.13, 12.05], [-9.05, 1.11, 12.41], [-10.51, 0.08, 12.66], [-5.24, 1.75, 13.12], [-3.64, -0.51, 13.12], [-7.95, 0.73, 13.91], [-5.51, -2.73, 13.91], [-6.2, 0.53, 14.06], [-5.11, -1.02, 14.06], [-3.6, -0.49, 14.85], [-5.2, 1.77, 14.85], [-8.95, 1.18, 15.3], [-10.42, 0.15, 15.56], [-6.19, 3.14, 15.92], [-7.97, 1.88, 16.89], [-3.74, 4.87, 17.25], [-5.2, 3.83, 17.51], [-7.01, 0.49, 17.96], [-5.41, -1.77, 17.96], [-4.41, -0.53, 18.75], [-5.51, 1.02, 18.75], [-2.66, -0.72, 18.9], [-5.11, 2.74, 18.9], [-5.38, -1.74, 19.69], [-6.97, 0.52, 19.69], [-3.64, 4.93, 20.15], [-5.11, 3.9, 20.4], [-7.96, 1.88, 20.72], [-9.75, 0.61, 21.74], [-1.92, -1.35, 22.16], [-6.9, 2.63, 22.2], [-3.44, -0.74, 22.78], [-5.38, 2.01, 22.79], [-4.47, 3.2, 23.8], [-2.03, -0.27, 23.79], [-4.49, -1.97, 23.46], [-6.89, 1.43, 23.47], [-5.57, 1.88, 24.52], [-3.63, -0.87, 24.5], [-2.12, -1.48, 25.26], [-3.74, -2.64, 24.88], [-5.44, -3.84, 25.63], [-3.52, 1.36, 50.58], [-8.36, 0.76, 50.65], [-7.63, -3.88, 49.56], [-9.39, -1.54, 49.69], [-2.41, -0.13, 49.75], [-5.76, -2.93, 49.44], [-5.86, 1.05, 49.58], [-4.09, -1.66, 49.37], [-6.86, -1.32, 48.63], [-4.5, 3.22, 48.16], [-8.79, 1.15, 47.67], [-2.92, 0.55, 47.75], [-5.78, 0.98, 46.76], [-3.89, -1.67, 46.53], [-7.51, -0.44, 46.53], [-3.97, 2.05, 46.56], [-7.6, -4.27, 46.51], [-9.23, -1.94, 46.3], [-4.96, 3.43, 45.29], [-6.22, -1.78, 45.17], [-3.51, 0.86, 44.84], [-8.3, 0.67, 44.71], [-7.61, -3.97, 43.72], [-9.28, -1.71, 43.49], [-2.23, -0.46, 43.46], [-5.77, -2.96, 43.46], [-5.8, 0.8, 43.43], [-3.92, -1.95, 43.19], [-6.78, -1.58, 42.21], [-4.48, 3.23, 42.08], [-8.86, 0.86, 41.75], [-3.03, 0.67, 41.63], [-5.88, 1.04, 40.64], [-4.01, -1.71, 40.4], [-7.58, -0.46, 40.37], [-4.03, 2.05, 40.37], [-7.61, -4.21, 40.34], [-2.19, 3.05, 40.1], [-5.04, 3.43, 39.12], [-6.29, -1.78, 39.0], [-3.59, 0.87, 38.67], [-8.38, 0.67, 38.54], [-7.69, -3.97, 37.55], [-9.35, -1.71, 37.32], [-2.3, -0.46, 37.29], [-5.84, -2.96, 37.29], [-5.87, 0.8, 37.26], [-4.0, -1.95, 37.02], [-6.85, -1.58, 36.04], [-4.56, 3.23, 35.91], [-8.94, 0.87, 35.58], [-3.11, 0.67, 35.46], [-5.95, 1.04, 34.47], [-4.08, -1.71, 34.23], [-7.65, -0.46, 34.2], [-4.11, 2.05, 34.2], [-0.6, 0.8, 34.17], [-2.27, 3.05, 33.93], [-5.12, 3.43, 32.95], [-6.37, -1.78, 32.83], [-3.66, 0.87, 32.5], [-8.45, 0.67, 32.37], [-7.82, -3.96, 31.28], [-2.37, 3.3, 31.22], [-2.38, -0.45, 31.1], [-5.91, -2.97, 31.09], [-5.95, 0.79, 31.15], [-4.05, -1.93, 30.8], [-6.84, -1.68, 29.49], [-4.59, 3.38, 29.66], [-8.98, 0.56, 29.44], [-3.17, 0.63, 29.23], [-6.13, 1.15, 28.44], [-4.13, -1.68, 28.13], [-7.67, -0.34, 27.99], [-4.2, 2.09, 27.95], [-0.7, 0.73, 28.12], [-8.85, -2.41, 26.67], [-1.82, -1.18, 26.58], [-6.15, -0.69, 25.99]], "relaxed_positions_A": [[-6.36, -0.75, 6.95], [-1.94, 2.38, 7.82], [-3.3, 1.42, 7.9], [-3.49, 3.08, 8.23], [-1.79, 0.68, 8.23], [-7.91, -3.06, 9.1], [-9.07, -1.42, 9.1], [-4.42, 1.8, 9.19], [-3.31, 0.24, 9.19], [-1.82, 0.76, 10.0], [-3.43, 3.04, 10.0], [-1.88, 2.43, 10.46], [-3.32, 1.41, 10.69], [-6.19, -0.62, 11.09], [-7.97, -1.88, 12.05], [-3.74, 1.11, 12.41], [-5.2, 0.08, 12.66], [-7.01, -3.26, 13.12], [-8.95, -0.51, 13.12], [-2.64, 0.73, 13.91], [-3.74, 2.28, 13.91], [-0.89, 0.53, 14.06], [-3.33, 3.99, 14.06], [-8.91, -0.49, 14.85], [-6.97, -3.23, 14.85], [-3.64, 1.18, 15.3], [-5.11, 0.15, 15.56], [-7.96, -1.87, 15.92], [-2.66, 1.88, 16.89], [-5.51, -0.14, 17.25], [-6.97, -1.17, 17.51], [-1.7, 0.49, 17.96], [-3.64, 3.24, 17.96], [-9.72, -0.53, 18.75], [-7.28, -3.98, 18.75], [-7.97, -0.72, 18.9], [-6.88, -2.27, 18.9], [-3.6, 3.27, 19.69], [-1.66, 0.52, 19.69], [-5.41, -0.07, 20.15], [-6.88, -1.11, 20.4], [-2.64, 1.89, 20.79], [-4.41, 0.64, 21.73], [-7.35, -1.45, 22.06], [-8.81, -2.46, 22.46], [-8.82, -0.77, 22.84], [-7.22, -3.06, 22.85], [-6.2, -1.78, 23.44], [-7.25, -0.25, 23.44], [-2.66, 3.1, 23.92], [-1.53, 1.48, 23.93], [-7.01, -2.92, 24.58], [-8.61, -0.58, 24.56], [-7.0, -1.21, 24.92], [-8.53, -2.22, 25.34], [-4.73, 0.41, 25.6], [-4.59, 4.26, 6.95], [-7.25, 2.38, 7.82], [-8.61, 1.42, 7.9], [-5.27, -1.92, 8.23], [-7.11, 0.68, 8.23], [-6.13, 1.94, 9.1], [-3.76, -1.42, 9.1], [-6.19, -3.21, 9.19], [-8.63, 0.24, 9.19], [-7.13, 0.76, 10.0], [-5.21, -1.96, 10.0], [-3.65, -2.58, 10.46], [-5.09, -3.6, 10.69], [-0.88, -0.62, 11.09], [-6.19, 3.13, 12.05], [-9.05, 1.11, 12.41], [-10.51, 0.08, 12.66], [-5.24, 1.75, 13.12], [-3.64, -0.51, 13.12], [-7.95, 0.73, 13.91], [-5.51, -2.73, 13.91], [-6.2, 0.53, 14.06], [-5.11, -1.02, 14.06], [-3.6, -0.49, 14.85], [-5.2, 1.77, 14.85], [-8.95, 1.18, 15.3], [-10.42, 0.15, 15.56], [-6.19, 3.14, 15.92], [-7.97, 1.88, 16.89], [-3.74, 4.87, 17.25], [-5.2, 3.83, 17.51], [-7.01, 0.49, 17.96], [-5.41, -1.77, 17.96], [-4.41, -0.53, 18.75], [-5.51, 1.02, 18.75], [-2.66, -0.72, 18.9], [-5.11, 2.74, 18.9], [-5.38, -1.74, 19.69], [-6.97, 0.52, 19.69], [-3.64, 4.93, 20.15], [-5.11, 3.9, 20.4], [-7.96, 1.88, 20.72], [-9.76, 0.61, 21.75], [-1.94, -1.36, 22.14], [-6.91, 2.62, 22.21], [-3.45, -0.74, 22.79], [-5.38, 2.02, 22.8], [-4.47, 3.2, 23.82], [-2.03, -0.27, 23.82], [-4.49, -1.98, 23.49], [-6.88, 1.43, 23.49], [-5.56, 1.9, 24.53], [-3.62, -0.86, 24.52], [-2.13, -1.48, 25.28], [-3.7, -2.62, 24.91], [-5.42, -3.83, 25.65], [-3.53, 1.38, 50.56], [-8.37, 0.78, 50.62], [-7.63, -3.86, 49.54], [-9.4, -1.52, 49.66], [-2.42, -0.11, 49.72], [-5.77, -2.91, 49.42], [-5.86, 1.08, 49.56], [-4.1, -1.64, 49.35], [-6.86, -1.3, 48.61], [-4.51, 3.25, 48.14], [-8.8, 1.17, 47.65], [-2.93, 0.58, 47.73], [-5.78, 1.0, 46.73], [-3.9, -1.64, 46.5], [-7.51, -0.42, 46.51], [-3.98, 2.07, 46.54], [-7.61, -4.24, 46.49], [-9.24, -1.92, 46.28], [-4.97, 3.45, 45.27], [-6.22, -1.76, 45.15], [-3.52, 0.89, 44.81], [-8.31, 0.69, 44.69], [-7.62, -3.94, 43.7], [-9.28, -1.69, 43.47], [-2.23, -0.43, 43.44], [-5.77, -2.94, 43.44], [-5.8, 0.82, 43.41], [-3.93, -1.93, 43.17], [-6.78, -1.55, 42.19], [-4.49, 3.25, 42.06], [-8.87, 0.89, 41.73], [-3.04, 0.69, 41.61], [-5.88, 1.06, 40.62], [-4.01, -1.69, 40.38], [-7.58, -0.43, 40.35], [-4.04, 2.07, 40.35], [-7.61, -4.18, 40.32], [-2.2, 3.07, 40.08], [-5.05, 3.45, 39.1], [-6.3, -1.76, 38.98], [-3.59, 0.89, 38.65], [-8.38, 0.69, 38.52], [-7.69, -3.94, 37.53], [-9.36, -1.69, 37.3], [-2.31, -0.43, 37.27], [-5.85, -2.94, 37.27], [-5.88, 0.82, 37.24], [-4.01, -1.93, 37.0], [-6.86, -1.55, 36.02], [-4.56, 3.25, 35.89], [-8.94, 0.89, 35.56], [-3.11, 0.69, 35.44], [-5.96, 1.06, 34.45], [-4.09, -1.69, 34.21], [-7.66, -0.43, 34.18], [-4.11, 2.07, 34.18], [-0.61, 0.82, 34.15], [-2.27, 3.07, 33.91], [-5.12, 3.45, 32.93], [-6.37, -1.76, 32.81], [-3.67, 0.89, 32.48], [-8.46, 0.69, 32.35], [-7.8, -3.93, 31.33], [-2.37, 3.32, 31.19], [-2.38, -0.43, 31.08], [-5.92, -2.95, 31.08], [-5.94, 0.83, 31.1], [-4.08, -1.93, 30.8], [-6.85, -1.65, 29.58], [-4.6, 3.39, 29.69], [-9.0, 0.62, 29.47], [-3.17, 0.65, 29.23], [-6.15, 1.17, 28.41], [-4.12, -1.64, 28.11], [-7.69, -0.32, 27.98], [-4.18, 2.12, 27.91], [-0.72, 0.74, 28.07], [-8.84, -2.37, 26.7], [-1.81, -1.18, 26.6], [-6.19, -0.7, 26.02]], "largest_force_eV_per_A": 0.039}, "notes_on_the_results": {"warnings": ["The slab of B₆As carries a field, by which its levels are put 0.38 eV higher at the interface than in its middle. The values are less sure for that.", "Alone, the slab of B₆As has states deep in its gap, as a face that isn't fully reconstructed does. Its bare levels, the dipole and the work may therefore be far from a real surface's, and so may the line-up where the crystals hardly bond.", "The joined cell has next to no gap in r²SCAN, so the offsets depend on how the states there are filled.", "The joined cell has rearranged, moving an atom of O in BaBiO₃ by 1.3 Å, and another search could end elsewhere.", "The crystals have begun to react or mix, and the values include that. These atoms have lost at least half of their shortest bonds to their own crystal, and are bonded to the other: 1 O of BaBiO₃ (from Bi to B)."]}, "run_times": ["structure search with the learned potential PET-MAD and D3 (192 atoms): 725 s on 16 vCPUs (Intel Xeon).", "r²SCAN+rVV10 potentials and edges of a bulk crystal in our DFT code, 2 runs (10 to 14 atoms): 6 s each on 16 vCPUs (AMD EPYC, Intel Xeon).", "HSE06 band edges of a bulk crystal in our DFT code, 2 runs (10 to 14 atoms): 7 to 16 s each on 16 vCPUs (AMD EPYC).", "r²SCAN+rVV10 relaxation of a slab in our DFT code, 5 runs (80 to 192 atoms): 93 to 567 s each on 16 vCPUs (AMD EPYC).", "r²SCAN+rVV10 single point of a slab in our DFT code, 5 runs (80 to 192 atoms): 44 to 326 s each on 16 vCPUs (AMD EPYC)."]}